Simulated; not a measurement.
{"reaction": "NbF5 + Al(N(CH3)2)3 → Nb(N(CH3)2)F4 + Al(N(CH3)2)2F", "what": "Exchange of ligands in the gas: F on Nb changes places with N(CH3)2 on the Al of Al(N(CH3)2)3.", "about": "One reaction of two uncharged molecules in the gas. The first is a precursor for atomic layer or chemical vapour deposition, a fragment of one or the product of its earlier exchanges, and the other a co-reactant, etchant, by-product or radical that it may meet. Such reactions run where doses overlap, and are only analogues of those on a surface. The reaction was listed by rule, so the same pair may react faster in another way, and its molecules may never have been made. Each is taken as a monomer, though some, such as BH3 and many of Al's, dimerise. Formulas show which atoms are joined, and no multiple bonds.", "method": {"program": "PySCF 2.15.1, in Gaussian basis sets with density fitting. Elements beyond Kr have scalar-relativistic core potentials, and lighter ones no relativity.", "search": "The learned potential OrbMol-v2 searched each molecule's shapes, conformers and spins. It sought the path from random guesses with the bonds half made, and by drawing the free molecules together, and followed each saddle down on both sides. Isomers of one complex are taken to interconvert freely.", "structures": "The lowest few forms of each molecule and the lowest path's saddles were relaxed in ωB97X-D3(BJ), in def2-TZVP with def2-SVP on C and H. So were that path's intermediates, and the reactants' complex and the deepest one where the potential binds them by over 34 kJ/mol, in one whole spin. That functional also gave the harmonic vibrations (by finite differences), the dipoles, the Mayer bond orders and the Hirshfeld charges, whose free atoms are spherical, spin-restricted Hartree–Fock ones.", "energies": "Single points on those structures in def2-TZVPD, with no counterpoise correction. ωB97M-V is the main method, and each molecule has the spin that is lowest in it. Open shells are unrestricted, and so is a singlet saddle, pair's complex or molecule with a partly filled d shell, where ωB97X-D3(BJ) finds that lower. Those states were tested for stability only in that functional, from which the others start. The d⁰ molecules of Cr, Ru and Os were tested too, unless a doubt says otherwise, but are taken as open shells only where all four functionals prefer that by 8 kJ/mol or more, since exact exchange favours it. Other singlet molecules are restricted and untested. r²SCAN has no exact exchange, and usually puts barriers too low. Spin–orbit coupling is left out, but for the levels of free O, OH and halogen atoms, which are from separate first-order PBE0 runs in our DFT code.", "thermal_terms": "Ideal gases at 1 bar, of rigid rotors with unscaled harmonic vibrations, each in one conformer. The entropy of modes under about 100 cm⁻¹ is damped by Grimme's formula. All the methods share these terms.", "rates": "Transition-state theory from the free reactants over each saddle, with Eckart's tunnelling. That is in series with their meeting, as hard spheres 5 Å across, and with the products' parting, by detailed balance with such a meeting (or for a single product, with its falling apart at kT/h). They're forward rates, in the limit of high pressure, with any complex in a steady state. An error of 10 kJ/mol changes one eightfold at 300 °C. The shared entropies' error can be tenfold too, and isn't in the spread."}, "known_errors": ["Against measurements on small molecules, ωB97M-V missed three of our five marks. Its reaction enthalpies are off by 7 kJ/mol on average (8%) in 27 cases with no transition metal, which passed, and by 20 (24%) in 14 with one, which missed. Its 16 rates of abstraction are off threefold on average, which passed. Its 12 other rates are off twentyfold, and their changes between like cases by 106%, which missed. The worst are its only two of transition metals: Ti(NMe2)4 with NH3 is ten million times too slow, for no known reason, and Fe(CO)4 with H2, which changes spin, 20,000 times too fast. Its 20 activation energies are off by 7 kJ/mol (42%), which missed. In that order CCSD(T), which lacks that Ti case, is off by 6%, 16%, elevenfold, eightfold and 21%. Four more cases have no calculated rate. Nearly all the rates are of silanes and germanes, and none is of Mo, W, Ru, Rh or Ir, nor of an exchange between centres, a silylation, an addition to an oxo or a transfer of O.", "In 47 random cases with a rate, most of them small, a separate search from other random starts gave one over ten times higher in 1 (2%), by 300,000 times, and over ten times lower in 2.", "DFT refines only the potential's lowest saddle for a stage, unless that fails. "], "molecules": {"NbF5": {"spin": "singlet", "reacting_bonds": ["Nb–F 1.87 Å, order 0.93"], "charges_e": ["Nb +1.16"], "dipole_D": 0.01, "symmetry_number": 6}, "Al(N(CH3)2)3": {"spin": "singlet", "reacting_bonds": ["Al–N 1.78 Å, order 1.11"], "charges_e": ["Al +0.58"], "dipole_D": 0.0, "symmetry_number": 6}, "Nb(N(CH3)2)F4": {"spin": "singlet", "reacting_bonds": ["Nb–N 1.90 Å, order 1.15"], "charges_e": ["Nb +1.03"], "dipole_D": 4.83, "symmetry_number": 2}, "Al(N(CH3)2)2F": {"spin": "singlet", "reacting_bonds": ["Al–F 1.66 Å, order 1.05"], "charges_e": ["Al +0.64"], "dipole_D": 2.02, "symmetry_number": 2}}, "reaction_enthalpy_at_298_K_kJ_mol": {"ωB97M-V": -60.0, "PW6B95-D3(BJ)": -65.8, "PBE0-D3(BJ)": -63.0, "r²SCAN-D4": -59.3, "range": "6.5 kJ/mol, 10% of their mean size", "signs": "agree"}, "of_which_zero_point_kJ_mol": -0.1, "reaction_entropy_at_298_K_J_mol_K": 37.0, "ωB97M-V_reaction_free_energy_at_1_bar_kJ_mol": {"100 °C": -73.5, "200 °C": -76.8, "300 °C": -80.1, "400 °C": -83.3}, "paths": [{"whole_spin": "singlet", "tries": 88, "path": "The lowest found. A lower one may exist.", "stages": [{"no_barrier": "On the potential the free reactants can fall together into an intermediate with both the old and the new bonds with no barrier. ωB97X-D3(BJ) single points at 23 places on that approach, from +3 to -210 kJ/mol over those molecules in their lowest spins, show none over 4 kJ/mol, though one between two of them wouldn't show, and that functional and basis tend to bind more than ωB97M-V does."}, {"no_barrier": "On the potential the free products can fall together into an intermediate with both the old and the new bonds with no barrier. ωB97X-D3(BJ) single points at 15 places on that approach, from +6 to -140 kJ/mol over those molecules in their lowest spins, show none over 4 kJ/mol, though one between two of them wouldn't show, and that functional and basis tend to bind more than ωB97M-V does."}], "lowest_complexes_found": [{"what": "the products' complex", "enthalpy_over_the_free_reactants_at_298_K_kJ_mol": {"ωB97M-V": -241.4, "PW6B95-D3(BJ)": -234.8, "PBE0-D3(BJ)": -228.4, "r²SCAN-D4": -229.4, "range": "13.0 kJ/mol, 6% of their mean size", "signs": "agree"}, "entropy_at_298_K_J_mol_K": -200.7, "parting": ["Nb–F 4.19 Å, order 0.00", "Al–N 1.93 Å, order 0.61"], "forming": ["Nb–N 2.20 Å, order 0.60", "Al–F 1.68 Å, order 1.10"], "other_bonds_between_the_two": ["Nb–N 2.20 Å, order 0.60"], "charge_on_the_first_reactants_atoms_e": -0.19}, {"what": "an intermediate with both the old and the new bonds", "enthalpy_over_the_free_reactants_at_298_K_kJ_mol": {"ωB97M-V": -179.6, "PW6B95-D3(BJ)": -174.6, "PBE0-D3(BJ)": -168.4, "r²SCAN-D4": -172.2, "range": "11.2 kJ/mol, 6% of their mean size", "signs": "agree"}, "entropy_at_298_K_J_mol_K": -180.6, "parting": ["Nb–F 2.10 Å, order 0.39", "Al–N 1.98 Å, order 0.55"], "forming": ["Nb–N 2.17 Å, order 0.64", "Al–F 1.81 Å, order 0.59"], "charge_on_the_first_reactants_atoms_e": -0.04}]}], "rates": {"no_saddle": "The methods enter only by the reaction's free energy, so their agreement says nothing of the rate's error.", "°C": [100, 200, 300, 400], "log10_rate_constant_cm3_per_molecule_and_s": {"hard spheres": [-9.6, -9.6, -9.5, -9.5]}, "ωB97M-V_log10_chance_per_collision": [0.0, 0.0, 0.0, 0.0], "ωB97M-V_limited_at_300_°C_by": "the reactants' meeting, so this is only a ceiling, and the need to line up can make the real rate far lower"}, "doubts": ["Some of these results are doubtful; see the notes after them."], "notes_on_the_results": {"doubts": ["At 100 °C and 1 bar a complex's free energy in ωB97M-V is 93 kJ/mol under both the free reactants' and the products'. So once collisions have cooled it the pair can be held there, and the products may come far more slowly than this rate, which counts only free reactants."]}, "run_times": ["search over shapes, conformers and spins, with the learned potential OrbMol-v2, 3 runs (6 to 20 atoms): 25 to 52 s each on 4 vCPUs (AMD EPYC, Intel Xeon).", "ωB97X-D3(BJ) relaxations and vibrations, and single points in four functionals, in PySCF, 3 runs (6 to 20 atoms): 133 to 877 s each on 8 vCPUs (AMD EPYC).", "search over shapes, conformers and spins, with the learned potential OrbMol-v2 (28 atoms): 123 s on 16 vCPUs (AMD EPYC).", "ωB97X-D3(BJ) relaxations and vibrations, and single points in four functionals, in PySCF (28 atoms): 1,302 s on 16 vCPUs (AMD EPYC).", "search for a reaction's path, with the learned potential OrbMol-v2 (34 atoms): 1,894 s on 16 vCPUs (AMD EPYC).", "ωB97X-D3(BJ) single points along a path, in PySCF, 2 runs (34 atoms): 753 to 1,398 s each on 32 vCPUs (AMD EPYC, Intel Xeon).", "ωB97X-D3(BJ) relaxation of a complex, its vibrations, and single points in four functionals, in PySCF, 2 runs (34 atoms): 5,307 to 6,105 s each on 32 vCPUs (AMD EPYC, Intel Xeon)."]}